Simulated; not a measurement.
{"series": "Ordered monolayers: R = phenyl; Si(111), with one H on each top Si atom; 3.91 molecules per nm²", "what_changes": "the head", "about": "These values are gathered from the members' own records, and the series may have further members that aren't given here. A pair of members is compared in the methods that have both. The methods disagree on it if two put it in opposite orders, each by more than any stated margin, and it's otherwise too close to tell if one is within that margin. Signs are counted likewise. A percentage is null where the mean size is within the margin. Agreement between methods doesn't show that they're right.", "quantities": [{"quantity": "the energy of the equation, per molecule, in eV", "methods_and_checks": ["Plane-wave PAW DFT in VASP 6.6.1, at 0 K with no vibrations. rev-vdW-DF2 relaxed the structures, and r²SCAN+rVV10, optB88-vdW and BEEF-vdW are single points on those. These calculations missed our marks against measured monolayers, as their changes of work function are off by 69 to 87%, mostly too negative, and their energies are unchecked. A second, harder search of 55 random layers found a packing over 0.1 eV lower for 3 of them, by up to 0.3 eV (16%). It moved their changes of work function, which depend strongly on the packing, by about 0.14 eV (12%) on average, and by up to 1.6 eV."], "members": [{"member": "Si–H* + R–CH=CH₂ → Si–CH₂CH₂R*", "rev-vdW-DF2": -1.68, "r²SCAN+rVV10": -1.76, "optB88-vdW": -1.81, "BEEF-vdW": -1.43}, {"member": "Si–H* + R–C≡CH → Si–CH=CHR*", "rev-vdW-DF2": -2.47, "r²SCAN+rVV10": -2.58, "optB88-vdW": -2.58, "BEEF-vdW": -2.26}], "agreement": {"margin": 0.1, "all methods": {"on_each_member's_sign": {"agree": 2, "disagree": 0}, "on_each_pair's_order": {"agree": 1, "disagree": 0}}, "r²SCAN+rVV10 against rev-vdW-DF2": {"on_each_member's_sign": {"agree": 2, "disagree": 0}, "on_each_pair's_order": {"agree": 1, "disagree": 0}, "mean_difference": -0.095, "mean_absolute_difference_as_percent_of_the_mean_size": 4.6, "mean_absolute_difference_in_changes_between_members_as_percent_of_their_mean_size": 3.8}, "optB88-vdW against rev-vdW-DF2": {"on_each_member's_sign": {"agree": 2, "disagree": 0}, "on_each_pair's_order": {"agree": 1, "disagree": 0}, "mean_difference": -0.12, "mean_absolute_difference_as_percent_of_the_mean_size": 5.8, "mean_absolute_difference_in_changes_between_members_as_percent_of_their_mean_size": 2.5}, "BEEF-vdW against rev-vdW-DF2": {"on_each_member's_sign": {"agree": 2, "disagree": 0}, "on_each_pair's_order": {"agree": 1, "disagree": 0}, "mean_difference": 0.23, "mean_absolute_difference_as_percent_of_the_mean_size": 11.1, "mean_absolute_difference_in_changes_between_members_as_percent_of_their_mean_size": 5.1}}}, {"quantity": "the change of work function, in eV", "methods_and_checks": ["Plane-wave PAW DFT in VASP 6.6.1, at 0 K with no vibrations. rev-vdW-DF2 relaxed the structures, and r²SCAN+rVV10, optB88-vdW and BEEF-vdW are single points on those. These calculations missed our marks against measured monolayers, as their changes of work function are off by 69 to 87%, mostly too negative, and their energies are unchecked. A second, harder search of 55 random layers found a packing over 0.1 eV lower for 3 of them, by up to 0.3 eV (16%). It moved their changes of work function, which depend strongly on the packing, by about 0.14 eV (12%) on average, and by up to 1.6 eV."], "members": [{"member": "Si–H* + R–CH=CH₂ → Si–CH₂CH₂R*", "rev-vdW-DF2": -0.51, "r²SCAN+rVV10": -0.5, "optB88-vdW": -0.51, "BEEF-vdW": -0.51}, {"member": "Si–H* + R–C≡CH → Si–CH=CHR*", "rev-vdW-DF2": -0.93, "r²SCAN+rVV10": -0.94, "optB88-vdW": -0.93, "BEEF-vdW": -0.92}], "agreement": {"margin": 0.3, "all methods": {"on_each_member's_sign": {"agree": 2, "disagree": 0}, "on_each_pair's_order": {"agree": 1, "disagree": 0}}, "r²SCAN+rVV10 against rev-vdW-DF2": {"on_each_member's_sign": {"agree": 2, "disagree": 0}, "on_each_pair's_order": {"agree": 1, "disagree": 0}, "mean_difference": 0.0, "mean_absolute_difference_as_percent_of_the_mean_size": 1.4, "mean_absolute_difference_in_changes_between_members_as_percent_of_their_mean_size": 4.8}, "optB88-vdW against rev-vdW-DF2": {"on_each_member's_sign": {"agree": 2, "disagree": 0}, "on_each_pair's_order": {"agree": 1, "disagree": 0}, "mean_difference": 0.0, "mean_absolute_difference_as_percent_of_the_mean_size": 0.0, "mean_absolute_difference_in_changes_between_members_as_percent_of_their_mean_size": 0.0}, "BEEF-vdW against rev-vdW-DF2": {"on_each_member's_sign": {"agree": 2, "disagree": 0}, "on_each_pair's_order": {"agree": 1, "disagree": 0}, "mean_difference": 0.005, "mean_absolute_difference_as_percent_of_the_mean_size": 0.7, "mean_absolute_difference_in_changes_between_members_as_percent_of_their_mean_size": 2.4}}}]}